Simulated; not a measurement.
{"reaction": "GeH4 + GeH2 → GeH3GeH3", "what": "Insertion in the gas: GeH2 inserts into the Ge–H bond.", "about": "One reaction of two uncharged molecules in the gas. The first is a precursor for atomic layer or chemical vapour deposition, a fragment of one or the product of its earlier exchanges, and the other a co-reactant, etchant, by-product or radical that it may meet. Such reactions run where doses overlap, and are only analogues of those on a surface. The reaction was listed by rule, so the same pair may react faster in another way, and its molecules may never have been made. Each is taken as a monomer, though some, such as BH3 and many of Al's, dimerise. Formulas show which atoms are joined, and no multiple bonds.", "method": {"program": "PySCF 2.15.1, in Gaussian basis sets with density fitting. Elements beyond Kr have scalar-relativistic core potentials, and lighter ones no relativity.", "search": "The learned potential OrbMol-v2 searched each molecule's shapes, conformers and spins. It sought the path from random guesses with the bonds half made, and by drawing the free molecules together, and followed each saddle down on both sides. Isomers of one complex are taken to interconvert freely.", "structures": "The lowest few forms of each molecule and the lowest path's saddles were relaxed in ωB97X-D3(BJ), in def2-TZVP with def2-SVP on C and H. So were that path's intermediates, and the reactants' complex and the deepest one where the potential binds them by over 34 kJ/mol, in one whole spin. That functional also gave the harmonic vibrations (by finite differences), the dipoles, the Mayer bond orders and the Hirshfeld charges, whose free atoms are spherical, spin-restricted Hartree–Fock ones.", "energies": "Single points on those structures in def2-TZVPD, with no counterpoise correction. ωB97M-V is the main method, and each molecule has the spin that is lowest in it. Open shells are unrestricted, and so is a singlet saddle, pair's complex or molecule with a partly filled d shell, where ωB97X-D3(BJ) finds that lower. Those states were tested for stability only in that functional, from which the others start. The d⁰ molecules of Cr, Ru and Os were tested too, unless a doubt says otherwise, but are taken as open shells only where all four functionals prefer that by 8 kJ/mol or more, since exact exchange favours it. Other singlet molecules are restricted and untested. r²SCAN has no exact exchange, and usually puts barriers too low. Spin–orbit coupling is left out, but for the levels of free O, OH and halogen atoms, which are from separate first-order PBE0 runs in our DFT code.", "CCSD(T)": "On restricted Hartree–Fock orbitals with a frozen core, in def2-TZVPP, plus MP2's change on going to def2-QZVPP. It isn't extrapolated to a complete basis. Transition metals' outer s and p shells, and the d shells of Ga to Br and In to I, are correlated in these valence bases with no counterpoise correction, which overbinds their saddles and complexes (by up to 26 kJ/mol, or 39%, in a few tests in MP2).", "thermal_terms": "Ideal gases at 1 bar, of rigid rotors with unscaled harmonic vibrations, each in one conformer. The entropy of modes under about 100 cm⁻¹ is damped by Grimme's formula. All the methods share these terms.", "rates": "Transition-state theory from the free reactants over each saddle, with Eckart's tunnelling. That is in series with their meeting, as hard spheres 5 Å across, and with the products' parting, by detailed balance with such a meeting (or for a single product, with its falling apart at kT/h). They're forward rates, in the limit of high pressure, with any complex in a steady state. An error of 10 kJ/mol changes one eightfold at 300 °C. The shared entropies' error can be tenfold too, and isn't in the spread."}, "known_errors": ["Against measurements on small molecules, ωB97M-V missed three of our five marks. Its reaction enthalpies are off by 7 kJ/mol on average (8%) in 27 cases with no transition metal, which passed, and by 20 (24%) in 14 with one, which missed. Its 16 rates of abstraction are off threefold on average, which passed. Its 12 other rates are off twentyfold, and their changes between like cases by 106%, which missed. The worst are its only two of transition metals: Ti(NMe2)4 with NH3 is ten million times too slow, for no known reason, and Fe(CO)4 with H2, which changes spin, 20,000 times too fast. Its 20 activation energies are off by 7 kJ/mol (42%), which missed. In that order CCSD(T), which lacks that Ti case, is off by 6%, 16%, elevenfold, eightfold and 21%. Four more cases have no calculated rate. Nearly all the rates are of silanes and germanes, and none is of Mo, W, Ru, Rh or Ir, nor of an exchange between centres, a silylation, an addition to an oxo or a transfer of O.", "In 47 random cases with a rate, most of them small, a separate search from other random starts gave one over ten times higher in 1 (2%), by 300,000 times, and over ten times lower in 2.", "DFT refines only the potential's lowest saddle for a stage, unless that fails. "], "molecules": {"GeH4": {"spin": "singlet", "reacting_bonds": ["Ge–H 1.53 Å, order 0.96"], "charges_e": ["Ge +0.24"], "dipole_D": 0.0, "symmetry_number": 12}, "GeH2": {"spin": "singlet", "dipole_D": 0.05, "symmetry_number": 2}, "GeH3GeH3": {"spin": "singlet", "reacting_bonds": ["Ge–Ge 2.40 Å, order 0.97", "Ge–H 1.54 Å, order 0.96"], "charges_e": ["Ge +0.18", "Ge +0.18"], "dipole_D": 0.0, "symmetry_number": 6}}, "the_parted_bond_in_the_product": "Ge–H 3.27 Å, order 0.00", "reaction_enthalpy_at_298_K_kJ_mol": {"ωB97M-V": -180.5, "PW6B95-D3(BJ)": -184.6, "PBE0-D3(BJ)": -201.0, "r²SCAN-D4": -205.0, "CCSD(T)": -191.7, "range": "24.5 kJ/mol, 13% of their mean size", "signs": "agree"}, "of_which_zero_point_kJ_mol": 14.9, "reaction_entropy_at_298_K_J_mol_K": -140.0, "ωB97M-V_reaction_free_energy_at_1_bar_kJ_mol": {"100 °C": -128.2, "200 °C": -114.2, "300 °C": -100.5, "400 °C": -86.9}, "paths": [{"whole_spin": "singlet", "tries": 192, "path": "The lowest found. A lower one may exist.", "stages": [{"saddle_between": "the reactants' complex and an intermediate with both the old and the new bonds, by descents in DFT", "imaginary_mode_cm-1": "117i", "enthalpy_over_the_free_reactants_at_298_K_kJ_mol": {"ωB97M-V": -23.2, "PW6B95-D3(BJ)": -39.9, "PBE0-D3(BJ)": -50.2, "r²SCAN-D4": -58.2, "CCSD(T)": -28.3, "range": "35.0 kJ/mol, 88% of their mean size", "signs": "agree"}, "of_which_zero_point_kJ_mol": 8.3, "entropy_at_298_K_J_mol_K": -138.8, "parting": ["Ge–H 2.12 Å, order 0.19"], "forming": ["Ge–Ge 2.61 Å, order 0.68", "Ge–H 1.60 Å, order 0.74"], "other_bonds_between_the_two": ["Ge–H 2.25 Å, order 0.15", "Ge–H 2.26 Å, order 0.14"], "charge_on_the_first_reactants_atoms_e": 0.03, "structure_Å": "Ge 0.00 0.00 0.00; H 1.34 0.38 0.65; H 0.26 -0.91 -1.21; H -0.93 0.18 1.90; H -0.74 1.27 -0.46; Ge -1.48 -1.31 1.71; H -1.99 -1.04 0.22; H -0.07 -1.88 1.25"}], "lowest_complexes_found": [{"what": "the reactants' complex", "enthalpy_over_the_free_reactants_at_298_K_kJ_mol": {"ωB97M-V": -31.9, "PW6B95-D3(BJ)": -40.3, "PBE0-D3(BJ)": -47.4, "r²SCAN-D4": -51.4, "range": "19.5 kJ/mol, 46% of their mean size", "signs": "agree"}, "entropy_at_298_K_J_mol_K": -113.4, "parting": ["Ge–H 1.61 Å, order 0.64"], "forming": ["Ge–Ge 2.97 Å, order 0.33", "Ge–H 1.82 Å, order 0.32"], "charge_on_the_first_reactants_atoms_e": 0.13}]}], "rates": {"°C": [100, 200, 300, 400], "log10_rate_constant_cm3_per_molecule_and_s": {"ωB97M-V": [-10.4, -10.9, -11.2, -11.3], "PW6B95-D3(BJ)": [-9.5, -9.6, -9.8, -10.1], "PBE0-D3(BJ)": [-9.4, -9.4, -9.4, -9.6], "r²SCAN-D4": [-9.4, -9.4, -9.4, -9.4], "CCSD(T)": [-9.9, -10.4, -10.7, -10.9], "range": [1.0, 1.5, 1.8, 1.9]}, "ωB97M-V_log10_chance_per_collision": [-1.0, -1.5, -1.8, -2.0], "ωB97M-V_limited_at_300_°C_by": "a saddle", "ωB97M-V_tunnelling_factor_at_the_highest_saddle": [1.0, 1.0, 1.0, 1.0]}, "doubts": ["A single product has to lose its energy in collisions, so at a reactor's low pressure the rate can be far lower, or the product may fall apart in another way.", "Some of these results are doubtful; see the notes after them."], "notes_on_the_results": {"doubts": ["In DFT the singlet path stops at an intermediate, and the rest of the way wasn't followed, so a higher saddle may have been missed.", "Its highest saddle lies below the free reactants in electronic energy, where transition-state theory overstates the rate. No barrier was sought on the way into the complex before it."]}, "run_times": ["search over shapes, conformers and spins, with the learned potential OrbMol-v2, 3 runs (3 to 8 atoms): 9 to 11 s each on 4 vCPUs (Intel Xeon).", "ωB97X-D3(BJ) relaxations and vibrations, and single points in four functionals, in PySCF, 3 runs (3 to 8 atoms): 19 to 136 s each on 4 vCPUs (AMD EPYC).", "search for a reaction's path, with the learned potential OrbMol-v2, 2 runs (8 atoms): 139 to 187 s each on 16 vCPUs (AMD EPYC, Intel Xeon).", "ωB97X-D3(BJ) saddle search and vibrations, and single points in four functionals, in PySCF (8 atoms): 495 s on 4 vCPUs (AMD EPYC).", "ωB97X-D3(BJ) relaxation of a complex, its vibrations, and single points in four functionals, in PySCF (8 atoms): 243 s on 4 vCPUs (AMD EPYC).", "CCSD(T) in a triple-zeta basis, and MP2 in that and a quadruple-zeta one, in PySCF, 2 runs (8 atoms): 77 to 131 s each on 8 vCPUs (AMD EPYC).", "CCSD(T) in a triple-zeta basis, and MP2 in that and a quadruple-zeta one, in PySCF, 2 runs (3 to 5 atoms): 7 to 44 s each on 4 vCPUs (AMD EPYC)."]}